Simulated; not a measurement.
{"formula": "Ba2In7Si", "space_group": "P-4m2", "property": "Bader charges", "method": {"name": "r²SCAN, with Bader's analysis of the density", "program": "our DFT code", "known_error": "In our tests on over 100 crystals, our DFT code's and VASP's mean charges of an element differed by 0.01 e in the median, and by about 0.3 e at most, in perchlorates, where our DFT code's match a calculation with all the electrons."}, "notes": ["Sites are numbered by element in the order of the structure's list, and are given only where an element's atoms differ by 0.05 e or more.", "A Bader charge is not an oxidation state: in a salt it's usually smaller, and in an alloy it also counts how the atoms share the space.", "Our own script averages the atoms' charges, and gives any maximum of the density on a bond between two like atoms of a non-metal or metalloid to those atoms.", "Electrons between the atoms, as in an electride, count as an atom's unless the density has a maximum there."], "structure": {"cell": {"a": 5.019, "c": 11.667}, "sites": [["Ba", "2g", 0, 0.5, 0.2612], ["In", "1a", 0, 0, 0], ["In", "1b", 0.5, 0.5, 0], ["In", "1c", 0.5, 0.5, 0.5], ["In", "2g", 0, 0.5, 0.62], ["In", "2g", 0, 0.5, 0.8638], ["Si", "1d", 0, 0, 0.5]], "relaxed_in": "r²SCAN", "starting_structure": "a guess, made by putting other elements into a known structure and scaling its cell"}, "values": {"mean_charges_e": {"Ba": 1.28, "In": -0.27, "Si": -0.69}, "charges_of_unlike_sites_e": {"In1": -0.22, "In2": -0.22, "In3": -0.25, "In4": -0.19, "In5": -0.4}, "mean_basin_volumes_Å3": {"Ba": 29.9, "In": 29.4, "Si": 28.4}}, "ground_state": {"method": "r²SCAN", "program": "our DFT code", "energy_above_hull_meV_per_atom": 64, "magnetic_order": "none"}, "run_times": {"this_property": ["Our DFT code, r²SCAN single point with Bader charges (10 atoms, 294 k-points): 42 s on 4 vCPUs (Intel Xeon)."]}}